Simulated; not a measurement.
{"material": "R3c BiAlO₃(11-20) on P-4m2 Ga₂AsP(112) [zincblende (110)]", "family": "junctions of semiconductors and insulators", "design": {"substrate": "Ga2AsP", "film": "BiAlO3", "fit": 1}, "method": "One abrupt interface between two stoichiometric slabs in vacuum, at 0 K, with the film strained to the substrate. Indices are on the axes of each space group's standard setting. Each crystal was relaxed beforehand in r²SCAN+rVV10 in VASP. The learned potential PET-MAD ranked its faces and endings, and with D3 chose the arrangement, and but for magnetic metals and some other magnets set the film's thinning and inner displacements and each slab's far face, which DFT holds as they are. r²SCAN+rVV10 in our DFT code (PAW, 480 eV, dipole correction) relaxed up to 6 Å on each side of the interface, and the same atoms of each slab alone, for up to three pairs of endings. The values are those of the pair with the highest work of separation less the cost of its two cuts, which is the potential's less what the bare slabs gain in DFT. Band edges are those of the unstrained bulk crystals in HSE06, plus any spin–orbit shift, lined up by the atoms' potentials in each slab's middle, and followed to the interface along any field there. The spin–orbit shifts of BiAlO₃ are HSE06's own, on that build. They're how far the whole zone's edges move, against the mean potential, when the coupling is turned on. The spin–orbit shifts of Ga₂AsP are from r²SCAN in VASP.", "check_against_measurements": {"summary": "The valence offsets were compared with published measurements on 103 pairs, whatever face was measured, and the conduction offsets on 40, many of them derived from measured gaps. They were 0.91 and 0.93 eV off (root mean square). Half of the valence offsets were within 0.38 eV, but 19 missed by over 1 eV, and the worst by 3.9 eV. Sorted afterwards, those with a face that is said to be made neutral by a partly filled plane, or with a warning of a field, did no better than predicting no change, and those with a gap of over 6 eV were about 1.2 eV off. The work and the dipole are unchecked. About a fifth of the library was added after this comparison: most of its magnets, ordered alloys and semimetals, every crystal of over 24 atoms, and those with Pr, Nd or a noble gas.", "properties": {"valence offset": {"bar": "missed, with a mean error in a change of 0.92 eV, against a bar of 0.35 and 1.76 for predicting no change", "least_change_taken_as_resolved": "0.95 eV"}, "conduction offset": {"bar": "missed, with a mean error in a change of 0.70 eV, against a bar of 0.35 and 1.42 for predicting no change", "least_change_taken_as_resolved": "0.95 eV"}}}, "known_limit": "Our DFT code often warns that a k-mesh, which is shifted off Γ, lacks the crystal's symmetry. For 107 bulk crystals with that warning, the HSE06 gaps were within 0.1 eV of VASP's. Its effect on the slabs is untested.", "warnings": ["Ga₂AsP is a small ordered cell, which stands for a crystal whose mixed atoms are usually disordered. Its gap and band edges may differ from a random one's by a few tenths of an eV.", "Nothing tests how far the two crystals would react in time, or whether this interface could be grown. Other faces, endings or oxygen contents can give very different values."], "caution": "Some of these results are doubtful; see the notes after them.", "substrate": {"formula": "Ga2AsP", "space_group": "P-4m2", "lattice_lengths_A": [3.912, 3.912, 5.561], "face": "(112)", "cells_in_the_ending": 1, "outer_planes_before_relaxing": "Ga₂AsP, Ga₂AsP at 2.0 Å", "on_the_relaxed_bare_face": "each element's outermost atom lies at a depth of 0.0 Å for As, 0.1 Å for P and 0.7 Å for Ga", "hse06_gap_eV": 1.76, "r2scan_rvv10_gap_without_spin_orbit_coupling_eV": 1.45, "spin_orbit_coupling_included": true, "bare_ionisation_energy_eV": 5.39, "bare_electron_affinity_eV": 3.63}, "film": {"formula": "BiAlO3", "space_group": "R3c", "lattice_lengths_A": [5.351, 5.351, 13.242], "face": "(11-20)", "cells_in_the_ending": 1, "outer_planes_before_relaxing": "O₂, Bi₂Al₂O at 1.4 Å, O at 1.7 Å, O₄ at 2.8 Å (the cut goes through a plane of O₄, and leaves it partly filled, with O₂)", "on_the_relaxed_bare_face": "each element's outermost atom lies at a depth of 0.0 Å for O, 0.3 Å for Bi and 1.6 Å for Al", "note": "The lattice lengths are the unstrained crystal's, and the bare levels the strained film's.", "hse06_gap_eV": 3.56, "r2scan_rvv10_gap_without_spin_orbit_coupling_eV": 3.33, "spin_orbit_coupling_included": true, "bare_ionisation_energy_eV": null, "bare_electron_affinity_eV": null}, "fit": "1 cell of BiAlO₃(11-20) on 1 of Ga₂AsP(112), with [1-10-1] along [1-10], in 43.4 Å² and 118 atoms; the film is strained by +3.6% and +2.4% in the plane and −1.4% along its normal", "values": {"valence_offset_eV": -2.35, "conduction_offset_eV": -0.56, "work_of_separation_J_per_m2": null, "shortest_distance_across_A": 1.89, "interface_dipole_eV": null, "alignment": "staggered (type II), with the lower conduction edge in BiAlO₃ and the higher valence edge in Ga₂AsP"}, "standard_errors": {"work_of_separation_J_per_m2": null, "valence_offset_eV": 0.13, "conduction_offset_eV": 0.13, "interface_dipole_eV": null, "shortest_distance_across_A": 0.02}, "definitions": {"valence_offset_eV": "The film's valence edge less the substrate's.", "conduction_offset_eV": "The film's conduction edge less the substrate's.", "work_of_separation_J_per_m2": "The energy to part the interface into two relaxed slabs, with the film still strained.", "shortest_distance_across_A": "The shortest distance between an atom of the substrate and one of the film.", "interface_dipole_eV": "How far joining raises the film's levels against the substrate's, from where a common vacuum level puts them.", "standard_errors": "Rough allowances for tied endings, a field in a slab, charge in r²SCAN's bands or a semimetal's gap on the k-mesh. They aren't statistical, and leave out the method's own error."}, "search": ["Ga₂AsP ends, before relaxing and in one cell of its face, in Ga₂AsP, Ga₂AsP at 2.0 Å", "BiAlO₃ ends, before relaxing and in one cell of its face, in O₂, Bi₂Al₂O at 1.4 Å, O at 1.7 Å, O₄ at 2.8 Å (the cut goes through a plane of O₄, and leaves it partly filled, with O₂)", "Ga₂AsP's indices are on its ordered cell's axes, and its (112) is the (110) face of its parent zincblende"], "other_endings": null, "bonding": "shortest distance across 1.89 Å (O–Ga, the film's atom first); contacts within 1.17 times their covalent radii and 0.7 Å of both atoms' shortest: O–Ga 4.6 per nm² at 1.89–1.91 Å, Bi–P 2.3 per nm² at 2.86 Å, Bi–As 2.3 per nm² at 2.91 Å", "structure": {"cell_A": [[5.533, 0.0, 0.0], [0.0, 7.845, 0.0], [0.0, 0.0, 56.0]], "symbols": "Ga As P Ga Ga As P Ga Ga As P Ga Ga As P Ga Ga As P Ga Ga As P Ga Ga As P Ga Ga As P Ga Ga As P Ga Ga As P Ga Ga As P Ga Ga As P Ga O O O Bi Bi Al Al O O O O O O Bi Bi Al Al O O O O O O Bi Bi Al Al O O O O O O Bi Bi Al Al O O O O O O Bi Bi Al Al O O O O O O Bi Bi Al Al O O O O O O Bi Bi Al Al O O O", "substrate_atoms": 48, "positions_from_the_learned_potential_A": [[1.82, 3.82, 7.82], [2.96, 5.83, 7.15], [2.92, 1.84, 7.27], [1.74, 7.78, 7.86], [4.16, 1.84, 9.29], [5.53, 3.85, 9.38], [5.53, 7.76, 9.42], [4.13, 5.85, 9.33], [1.41, 7.74, 11.34], [2.8, 1.89, 11.33], [2.79, 5.8, 11.33], [1.39, 3.88, 11.39], [4.15, 5.77, 13.27], [0.0, 7.76, 13.3], [5.53, 3.84, 13.3], [4.15, 1.92, 13.34], [1.38, 3.82, 15.23], [2.77, 5.81, 15.27], [2.77, 1.89, 15.27], [1.38, 7.81, 15.3], [4.15, 1.87, 17.19], [5.53, 3.86, 17.23], [0.0, 7.78, 17.23], [4.15, 5.86, 17.26], [1.38, 7.76, 19.15], [2.77, 1.91, 19.19], [2.77, 5.83, 19.19], [1.38, 3.91, 19.22], [4.15, 5.81, 21.12], [0.0, 7.8, 21.15], [5.53, 3.88, 21.15], [4.15, 1.96, 21.18], [1.38, 3.86, 23.08], [2.77, 5.85, 23.11], [2.77, 1.93, 23.11], [1.38, 0.0, 23.14], [4.15, 1.9, 25.04], [0.01, 3.89, 25.07], [0.0, 7.81, 25.06], [4.16, 5.88, 25.1], [1.37, 7.77, 27.01], [2.75, 1.92, 27.0], [2.75, 5.86, 26.99], [1.39, 3.93, 27.08], [4.12, 5.83, 28.9], [0.06, 7.79, 29.02], [0.02, 3.91, 28.97], [4.17, 1.94, 28.95], [2.7, 2.06, 48.68], [3.6, 5.44, 48.85], [4.47, 0.11, 47.91], [1.2, 0.25, 47.56], [2.21, 4.06, 48.16], [3.97, 1.77, 47.38], [4.24, 6.22, 47.44], [3.96, 3.56, 47.03], [0.27, 6.13, 46.51], [2.7, 1.34, 46.16], [0.14, 1.67, 46.32], [2.99, 6.02, 46.12], [1.64, 3.84, 45.1], [3.85, 4.01, 44.83], [3.76, 7.81, 44.7], [1.35, 5.83, 45.0], [1.39, 1.96, 44.91], [1.54, 7.7, 44.56], [3.02, 1.96, 43.7], [0.06, 5.57, 43.66], [2.86, 5.66, 43.53], [0.26, 1.94, 43.42], [4.35, 7.75, 42.42], [1.11, 0.2, 42.24], [1.12, 4.13, 42.25], [4.19, 1.96, 42.25], [4.18, 5.88, 42.25], [4.36, 3.83, 42.06], [0.25, 5.84, 41.07], [2.79, 1.67, 41.0], [0.01, 1.67, 40.85], [3.03, 5.86, 40.78], [1.58, 3.83, 39.78], [3.88, 4.13, 39.6], [3.89, 0.2, 39.61], [1.42, 5.88, 39.61], [1.42, 1.95, 39.61], [1.6, 7.75, 39.42], [3.02, 1.92, 38.43], [0.03, 5.59, 38.36], [2.78, 5.59, 38.21], [0.26, 1.94, 38.14], [4.35, 7.75, 37.14], [1.11, 0.2, 36.96], [1.12, 4.13, 36.97], [4.19, 1.96, 36.97], [4.18, 5.88, 36.97], [4.36, 3.83, 36.78], [0.16, 5.8, 35.62], [2.75, 1.69, 35.78], [0.02, 1.69, 35.49], [2.9, 5.82, 35.64], [1.62, 3.83, 34.39], [3.88, 4.02, 34.43], [3.89, 0.06, 34.45], [1.5, 5.86, 34.29], [1.48, 1.92, 34.29], [1.6, 7.77, 34.16], [3.16, 1.91, 33.32], [0.5, 5.81, 32.57], [3.08, 5.76, 33.21], [0.54, 1.94, 32.55], [4.56, 7.8, 32.02], [1.3, 7.8, 31.62], [1.29, 3.91, 31.44], [4.27, 1.98, 31.94], [4.25, 5.84, 31.9], [4.58, 3.88, 31.92], [3.2, 1.94, 30.52], [3.17, 5.83, 30.48]], "relaxed_positions_A": [[1.82, 3.82, 7.82], [2.96, 5.83, 7.15], [2.92, 1.84, 7.27], [1.74, 7.78, 7.86], [4.16, 1.84, 9.29], [5.53, 3.85, 9.38], [5.53, 7.76, 9.42], [4.13, 5.85, 9.33], [1.41, 7.74, 11.34], [2.8, 1.89, 11.33], [2.79, 5.8, 11.33], [1.39, 3.88, 11.39], [4.15, 5.77, 13.27], [0.0, 7.76, 13.3], [5.53, 3.84, 13.3], [4.15, 1.92, 13.34], [1.38, 3.82, 15.23], [2.77, 5.81, 15.27], [2.77, 1.89, 15.27], [1.38, 7.81, 15.3], [4.15, 1.87, 17.19], [5.53, 3.86, 17.23], [0.0, 7.78, 17.23], [4.15, 5.86, 17.26], [1.38, 7.76, 19.15], [2.77, 1.91, 19.19], [2.77, 5.83, 19.19], [1.38, 3.91, 19.22], [4.15, 5.81, 21.12], [0.0, 7.8, 21.15], [5.53, 3.88, 21.15], [4.15, 1.96, 21.18], [1.38, 3.86, 23.08], [2.77, 5.85, 23.11], [2.77, 1.93, 23.11], [1.38, 0.0, 23.14], [4.15, 1.91, 25.03], [0.02, 3.89, 25.09], [-0.01, 7.82, 25.06], [4.16, 5.88, 25.1], [1.37, 7.78, 26.98], [2.75, 1.93, 27.02], [2.76, 5.86, 27.01], [1.37, 3.94, 27.12], [4.15, 5.85, 28.9], [0.11, 7.8, 29.02], [-0.0, 3.92, 29.04], [4.21, 1.94, 28.95], [2.64, 2.05, 48.71], [3.53, 5.43, 48.88], [4.41, 0.09, 47.94], [1.13, 0.23, 47.59], [2.15, 4.04, 48.19], [3.91, 1.76, 47.4], [4.18, 6.21, 47.46], [3.89, 3.54, 47.06], [0.21, 6.11, 46.54], [2.64, 1.32, 46.19], [0.07, 1.65, 46.35], [2.93, 6.0, 46.15], [1.58, 3.83, 45.13], [3.79, 3.99, 44.86], [3.7, 7.8, 44.73], [1.29, 5.81, 45.03], [1.33, 1.95, 44.94], [1.48, 7.68, 44.59], [2.96, 1.94, 43.73], [-0.01, 5.55, 43.69], [2.79, 5.64, 43.56], [0.2, 1.92, 43.45], [4.29, 7.74, 42.45], [1.05, 0.19, 42.27], [1.06, 4.11, 42.27], [4.12, 1.94, 42.28], [4.12, 5.86, 42.28], [4.3, 3.82, 42.08], [0.19, 5.83, 41.1], [2.73, 1.65, 41.03], [-0.05, 1.65, 40.88], [2.97, 5.84, 40.81], [1.52, 3.81, 39.81], [3.82, 4.11, 39.63], [3.83, 0.19, 39.64], [1.36, 5.86, 39.64], [1.36, 1.94, 39.64], [1.54, 7.74, 39.44], [2.96, 1.91, 38.46], [-0.03, 5.57, 38.39], [2.72, 5.57, 38.24], [0.2, 1.92, 38.17], [4.29, 7.74, 37.17], [1.05, 0.19, 36.99], [1.06, 4.11, 37.0], [4.12, 1.94, 37.0], [4.12, 5.86, 37.0], [4.3, 3.82, 36.81], [0.11, 5.81, 35.7], [2.69, 1.7, 35.83], [-0.05, 1.66, 35.54], [2.84, 5.78, 35.67], [1.5, 3.79, 34.45], [3.74, 3.98, 34.47], [3.79, 0.04, 34.48], [1.38, 5.9, 34.3], [1.37, 1.85, 34.3], [1.57, 7.76, 34.26], [3.06, 1.95, 33.35], [0.35, 5.79, 32.69], [2.92, 5.66, 33.2], [0.44, 1.89, 32.6], [4.16, 7.78, 32.15], [1.91, 7.82, 31.31], [1.12, 3.89, 31.67], [4.24, 1.9, 32.01], [4.19, 5.86, 31.99], [4.46, 3.84, 31.88], [3.16, 1.75, 30.54], [3.15, 6.0, 30.5]], "largest_force_eV_per_A": 0.03}, "notes_on_the_results": {"warnings": ["The slab of BiAlO₃ carries a field, by which its levels are put 0.14 eV higher at the interface than in its middle. The values are less sure for that.", "BiAlO₃'s bare levels, and so the dipole, are those of its partly filled plane, and may be far from a real surface's. So may the line-up, where the crystals hardly bond.", "Alone, the slab of BiAlO₃ has rearranged, moving an atom of Bi by 1.9 Å. Its bare levels are that slab's, and the work is measured against it.", "The comparison with measurements had no search of the whole zone, and took every spin–orbit shift from r²SCAN, so it doesn't test how the edges of BiAlO₃ are found here.", "Another pair of endings ties with the first, in this ranking or in the potential's alone, so its values could have come first."], "why_null": "Values of bare_ionisation_energy_eV, bare_electron_affinity_eV, work_of_separation_J_per_m2, interface_dipole_eV and other_endings that aren't known to be sound are left out."}, "run_times": ["structure search with the learned potential PET-MAD and D3 (118 atoms): 603 s on 16 vCPUs (Intel Xeon).", "r²SCAN+rVV10 potentials and edges of a bulk crystal in our DFT code, 2 runs (4 to 10 atoms): 5 to 7 s each on 16 vCPUs (AMD EPYC, Intel Xeon).", "HSE06 band edges of a bulk crystal in our DFT code, 2 runs (4 to 10 atoms): 6 to 10 s each on 16 vCPUs (AMD EPYC).", "r²SCAN+rVV10 relaxation of a slab in our DFT code, 8 runs (48 to 118 atoms): 43 to 933 s each on 16 vCPUs (AMD EPYC, Intel Xeon).", "r²SCAN+rVV10 single point of a slab in our DFT code, 7 runs (48 to 118 atoms): 41 to 177 s each on 16 vCPUs (AMD EPYC).", "HSE06 band edges of Ga₂AsP, at listed points and over the zone, in our DFT code (4 atoms): 11 s on 16 vCPUs (Intel Xeon).", "HSE06 band edges of BiAlO₃, at listed points and over the zone, in our DFT code (10 atoms): 27 s on 16 vCPUs (AMD EPYC).", "HSE06 band edges of BiAlO₃ over the zone, without and with spin–orbit coupling, each started from r²SCAN, in our DFT code (10 atoms): 549 s on 16 vCPUs (Intel Xeon)."]}